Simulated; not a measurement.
{"reaction": "OsO4 + H2 → OsH(O)3(OH)", "what": "Addition in the gas: the H–H bond of H2 adds across Os=O, with H going to Os.", "about": "One reaction of two uncharged molecules in the gas. The first is a precursor for atomic layer or chemical vapour deposition, a fragment of one or the product of its earlier exchanges, and the other a co-reactant, etchant, by-product or radical that it may meet. Such reactions run where doses overlap, and are only analogues of those on a surface. The reaction was listed by rule, so the same pair may react faster in another way, and its molecules may never have been made. Each is taken as a monomer, though some, such as BH3 and many of Al's, dimerise. Formulas show which atoms are joined, and no multiple bonds.", "method": {"program": "PySCF 2.15.1, in Gaussian basis sets with density fitting. Elements beyond Kr have scalar-relativistic core potentials, and lighter ones no relativity.", "search": "The learned potential OrbMol-v2 searched each molecule's shapes, conformers and spins. It sought the path from random guesses with the bonds half made, and by drawing the free molecules together, and followed each saddle down on both sides. Isomers of one complex are taken to interconvert freely.", "structures": "The lowest few forms of each molecule and the lowest path's saddles were relaxed in ωB97X-D3(BJ), in def2-TZVP with def2-SVP on C and H. So were that path's intermediates, and the reactants' complex and the deepest one where the potential binds them by over 34 kJ/mol, in one whole spin. That functional also gave the harmonic vibrations (by finite differences), the dipoles, the Mayer bond orders and the Hirshfeld charges, whose free atoms are spherical, spin-restricted Hartree–Fock ones.", "energies": "Single points on those structures in def2-TZVPD, with no counterpoise correction. ωB97M-V is the main method, and each molecule has the spin that is lowest in it. Open shells are unrestricted, and so is a singlet saddle, pair's complex or molecule with a partly filled d shell, where ωB97X-D3(BJ) finds that lower. Those states were tested for stability only in that functional, from which the others start. The d⁰ molecules of Cr, Ru and Os were tested too, unless a doubt says otherwise, but are taken as open shells only where all four functionals prefer that by 8 kJ/mol or more, since exact exchange favours it. Other singlet molecules are restricted and untested. r²SCAN has no exact exchange, and usually puts barriers too low. Spin–orbit coupling is left out, but for the levels of free O, OH and halogen atoms, which are from separate first-order PBE0 runs in our DFT code.", "CCSD(T)": "On restricted Hartree–Fock orbitals with a frozen core, in def2-TZVPP, plus MP2's change on going to def2-QZVPP. It isn't extrapolated to a complete basis. Transition metals' outer s and p shells, and the d shells of Ga to Br and In to I, are correlated in these valence bases with no counterpoise correction, which overbinds their saddles and complexes (by up to 26 kJ/mol, or 39%, in a few tests in MP2).", "thermal_terms": "Ideal gases at 1 bar, of rigid rotors with unscaled harmonic vibrations, each in one conformer. The entropy of modes under about 100 cm⁻¹ is damped by Grimme's formula. All the methods share these terms.", "rates": "Transition-state theory from the free reactants over each saddle, with Eckart's tunnelling. That is in series with their meeting, as hard spheres 5 Å across, and with the products' parting, by detailed balance with such a meeting (or for a single product, with its falling apart at kT/h). They're forward rates, in the limit of high pressure, with any complex in a steady state. An error of 10 kJ/mol changes one eightfold at 300 °C. The shared entropies' error can be tenfold too, and isn't in the spread."}, "known_errors": ["Against measurements on small molecules, ωB97M-V missed three of our five marks. Its reaction enthalpies are off by 7 kJ/mol on average (8%) in 27 cases with no transition metal, which passed, and by 20 (24%) in 14 with one, which missed. Its 16 rates of abstraction are off threefold on average, which passed. Its 12 other rates are off twentyfold, and their changes between like cases by 106%, which missed. The worst are its only two of transition metals: Ti(NMe2)4 with NH3 is ten million times too slow, for no known reason, and Fe(CO)4 with H2, which changes spin, 20,000 times too fast. Its 20 activation energies are off by 7 kJ/mol (42%), which missed. In that order CCSD(T), which lacks that Ti case, is off by 6%, 16%, elevenfold, eightfold and 21%. Four more cases have no calculated rate. Nearly all the rates are of silanes and germanes, and none is of Mo, W, Ru, Rh or Ir, nor of an exchange between centres, a silylation, an addition to an oxo or a transfer of O.", "In 47 random cases with a rate, most of them small, a separate search from other random starts gave one over ten times higher in 1 (2%), by 300,000 times, and over ten times lower in 2.", "DFT refines only the potential's lowest saddle for a stage, unless that fails. "], "molecules": {"OsO4": {"spin": "singlet", "charges_e": ["Os +0.97"], "dipole_D": 0.0, "symmetry_number": 12}, "H2": {"spin": "singlet", "reacting_bonds": ["H–H 0.76 Å, order 1.00"], "dipole_D": 0.0, "symmetry_number": 2}, "OsH(O)3(OH)": {"spin": "singlet", "reacting_bonds": ["Os–H 1.65 Å, order 0.82", "H–O 0.98 Å, order 0.94"], "charges_e": ["Os +0.83"], "dipole_D": 0.72, "symmetry_number": 1}}, "the_parted_bond_in_the_product": "H–H 2.86 Å, order 0.00", "reaction_enthalpy_at_298_K_kJ_mol": {"ωB97M-V": 55.2, "PW6B95-D3(BJ)": 62.8, "PBE0-D3(BJ)": 55.9, "r²SCAN-D4": 71.6, "CCSD(T)": 62.6, "range": "16.4 kJ/mol, 27% of their mean size", "signs": "agree"}, "of_which_zero_point_kJ_mol": 25.5, "reaction_entropy_at_298_K_J_mol_K": -98.0, "ωB97M-V_reaction_free_energy_at_1_bar_kJ_mol": {"100 °C": 92.0, "200 °C": 102.3, "300 °C": 112.8, "400 °C": 123.4}, "paths": [{"whole_spin": "singlet", "tries": 192, "path": "The lowest found. A lower one may exist.", "stages": [{"saddle_between": "the reactants' complex and the product, by descents in DFT", "imaginary_mode_cm-1": "2069i", "enthalpy_over_the_free_reactants_at_298_K_kJ_mol": {"ωB97M-V": 229.7, "PW6B95-D3(BJ)": 227.4, "PBE0-D3(BJ)": 214.1, "r²SCAN-D4": 214.6, "CCSD(T)": 221.9, "range": "15.6 kJ/mol, 7% of their mean size", "signs": "agree"}, "of_which_zero_point_kJ_mol": 10.2, "entropy_at_298_K_J_mol_K": -101.9, "parting": ["H–H 1.06 Å, order 0.41"], "forming": ["Os–H 1.94 Å, order 0.46", "H–O 1.23 Å, order 0.38"], "other_bonds_between_the_two": ["Os–H 1.93 Å, order 0.20"], "charge_on_the_first_reactants_atoms_e": -0.03, "structure_Å": "Os 0.00 0.00 0.00; O 0.00 1.67 -0.20; O 1.31 -0.95 -0.81; O 0.56 -0.25 1.57; O -1.56 -0.64 -0.01; H -0.26 0.02 -1.93; H 0.61 -0.55 -1.75"}]}], "rates": {"°C": [100, 200, 300, 400], "log10_rate_constant_cm3_per_molecule_and_s": {"ωB97M-V": [-41.3, -35.9, -31.8, -28.8], "PW6B95-D3(BJ)": [-41.0, -35.6, -31.6, -28.6], "PBE0-D3(BJ)": [-39.2, -34.2, -30.4, -27.6], "r²SCAN-D4": [-39.4, -34.2, -30.4, -27.7], "CCSD(T)": [-40.3, -35.0, -31.1, -28.2], "range": [2.1, 1.7, 1.4, 1.2]}, "ωB97M-V_log10_chance_per_collision": [-32.5, -27.1, -23.1, -20.1], "ωB97M-V_limited_at_300_°C_by": "a saddle", "ωB97M-V_tunnelling_factor_at_the_highest_saddle": [410.0, 12.0, 4.2, 2.6]}, "doubts": ["A single product has to lose its energy in collisions, so at a reactor's low pressure the rate can be far lower, or the product may fall apart in another way.", "Some of these results are doubtful; see the notes after them."], "notes_on_the_results": {"doubts": ["In ωB97X-D3(BJ) OsH(O)3(OH) has a singlet form at least 222 kJ/mol lower, in which a new H–O bond has formed, so it may not last."]}, "run_times": ["search over shapes, conformers and spins, with the learned potential OrbMol-v2, 3 runs (2 to 7 atoms): 12 to 28 s each on 4 vCPUs (AMD EPYC, Intel Xeon).", "ωB97X-D3(BJ) relaxations and vibrations, and single points in four functionals, in PySCF, 5 runs (5 to 7 atoms): 267 to 2,046 s each on 8 vCPUs (AMD EPYC, Intel Xeon).", "ωB97X-D3(BJ) relaxations and vibrations, and single points in four functionals, in PySCF (2 atoms): 8 s on 4 vCPUs (AMD EPYC).", "search for a reaction's path, with the learned potential OrbMol-v2, 2 runs (7 atoms): 87 to 233 s each on 16 vCPUs (AMD EPYC, Intel Xeon).", "ωB97X-D3(BJ) saddle search and vibrations, and single points in four functionals, in PySCF (7 atoms): 785 s on 8 vCPUs (AMD EPYC).", "CCSD(T) in a triple-zeta basis, and MP2 in that and a quadruple-zeta one, in PySCF, 3 runs (5 to 7 atoms): 226 to 564 s each on 8 vCPUs (AMD EPYC, Intel Xeon).", "CCSD(T) in a triple-zeta basis, and MP2 in that and a quadruple-zeta one, in PySCF (2 atoms): 4 s on 4 vCPUs (AMD EPYC)."]}